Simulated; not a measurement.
{"property": "nucleation of a metal on a surface: a small cluster", "metal": "Re", "atoms": 3, "substrate": "bare Si(100), with buckled dimers (p(2×2))", "series": ["Re clusters on bare Si(100), with buckled dimers (p(2×2)), by the number of atoms", "Clusters of 3 atoms on bare Si(100), with buckled dimers (p(2×2)), by the metal", "Clusters of 3 Re atoms, by the substrate"], "slab": "The slab was cut from the bulk crystal, with 7 atomic layers and an H-capped back. The lowest 2 layers and their H are held. Its cell has 72 atoms. The p(2×2) buckling stands in for the real face's closely related c(4×2).", "method": "Plane-wave PAW DFT, with a dipole correction, a 2×2 k-mesh shifted off Γ and 0.03 eV of Gaussian smearing, from which the energies are extrapolated to none. r²SCAN+rVV10 (cutoff 510 eV) chose the structures. PBEsol (510 eV) and rev-vdW-DF2 (510 eV) relaxed those again wherever they give a value, with no wider search. All are on r²SCAN+rVV10's lattice. In the DFT code each final energy had a search for lower electronic states with collinear spins, which doesn't try every magnetic order. There is no spin–orbit, zero-point or thermal term, and no vibrations were calculated. The free atom is in each method's lowest state, which needn't be the real atom's.", "search": "The learned potentials PET-MAD-S v1.6.0 and PET-OMat-S v1.0.0 (with D3) and a third one relaxed 594 random, grown and altered starts, some of them as deep as the lone adatom, and any that split or came within 4.3 Å of its periodic image was dropped. r²SCAN+rVV10 at 450 eV on a 1×1 k-mesh shifted off Γ began to relax 15 of their low structures, and went on with 4, of which 2 had the full settings. A potential also chose some of the relaxations' steps, but every structure here ends on DFT's own forces (at most 0.06 eV/Å, or 0.08 in the other relaxed methods). The lone adatom was relaxed from a structure that another search had found.", "definitions": "On the learned potentials most of this metal's clusters break bonds of this surface, so flat and heaped ones aren't compared. The energies are of the lowest structure that was met by relaxing clusters onto the surface, and include any reaction, so the binding against free atoms is only a lower bound. A positive binding is a gain.", "known_errors": "This method missed our own marks against measurements. In r²SCAN+rVV10, dimers' binding on metals had a median error of 47% (0.09 eV; always guessing the measured median gives 34%), too strong in 6 of 14, with the right sign in 10 of 11 changes over 0.1 eV. Lone atoms' binding, nearly all on metals, had a median error of 26% (0.53 eV; always guessing the measured median gives 15%), too strong in 21 of 26, with the right sign in 48 of 62 changes over 0.1 eV. Whether the flat cluster of six is the lower gave the observed wetting in 50 of 59 pairs, and wrongly said 'wets' in 9 and 'does not wet' in 0, while guessing that metals alone are wetted gets 50. No nitride, silica or passivated face was among these. A search of twice the effort from another seed, on 5 random pairs of this sort, ended over 0.1 eV lower for 3 of 10 structures and as much higher for 1 (by at most 0.6 eV, or 4% of that one's binding against free atoms).", "doubts": ["Some of these results are doubtful; see the notes after them."], "energies_eV": {"binding per atom, against lone adatoms": {"r²SCAN+rVV10": -0.92, "PBEsol": -0.88, "rev-vdW-DF2": -0.73}, "energy per atom over the bulk metal": {"r²SCAN+rVV10": 1.02, "PBEsol": 0.7, "rev-vdW-DF2": 1.1}, "binding per atom, against free atoms": {"r²SCAN+rVV10": 6.94, "PBEsol": 8.08, "rev-vdW-DF2": 6.98}}, "agreement_on_the_sign": {"binding per atom, against lone adatoms": "all 3 methods agree"}, "structures_in_r²SCAN+rVV10": {"surface_cell_ang": [[10.87, 0.0], [0.0, 10.87]], "lowest": {"shape": "planar", "distances_between_neighbours_ang": [3.02, 3.02], "each_atom's_nearest_in_the_slab_ang": ["Si 2.42, Si 2.42, Si 2.50, Si 2.51, Si 2.57, Si 2.57", "Si 2.34, Si 2.42, Si 2.47, Si 2.53, Si 2.54", "Si 2.42, Si 2.42, Si 2.50, Si 2.51, Si 2.57, Si 2.57"], "heights_over_the_clean_slab's_highest_atom_but_H_ang": [-1.86, -3.5, -1.86], "slab_bonds_parted": {"Si–Si": 4}, "largest_move_of_a_slab_atom_but_H_ang": 1.18, "atoms'_Hirshfeld_moments_muB": [0.1, 0.1, 0.1], "moment_of_the_cell_muB": 1.0, "highest_filled_and_lowest_empty_level_on_the_mesh_from_the_vacuum_eV": [-4.86, -4.73], "binding_within_the_cluster_lifted_off_and_frozen_eV": 2.34, "binding_of_that_frozen_cluster_to_the_slab_eV": 18.49, "distance_to_its_periodic_image_ang": 8.5, "atoms_from_its_middle_ang": ["Re -1.78 -1.04 0.55", "Re 0.74 -0.74 -1.09", "Re 1.04 1.78 0.55"], "nearest_slab_atoms_ang": ["Si 0.66 -0.66 1.24", "Si -0.96 0.96 -0.84", "Si -3.39 -2.72 -0.12", "Si 2.72 3.39 -0.11", "Si 1.11 1.65 -1.87", "Si -1.64 -1.12 -1.87", "Si 2.40 -2.41 -0.33", "Si 0.75 4.19 1.12", "Si -4.20 -0.76 1.11", "Si -1.41 -3.45 1.13", "Si 3.45 1.41 1.13", "Si 0.09 2.58 2.79", "Si -2.58 -0.09 2.79", "Si -0.80 -1.81 2.84", "Si 1.81 0.79 2.84", "Si -1.60 1.60 1.29", "Si 2.45 0.27 -3.17", "Si -0.27 -2.47 -3.17", "Si 3.78 -1.06 -1.68", "Si 1.06 -3.80 -1.69"]}}, "lone_adatom": {"binding_against_the_free_atom_eV": {"r²SCAN+rVV10": 7.86, "PBEsol": 8.96, "rev-vdW-DF2": 7.71}, "in_r²SCAN+rVV10": {"each_atom's_nearest_in_the_slab_ang": ["Si 2.31, Si 2.48, Si 2.48, Si 2.56, Si 2.56, Si 2.58"], "heights_over_the_clean_slab's_highest_atom_but_H_ang": [-1.96], "slab_bonds_parted": {"Si–Si": 2}, "largest_move_of_a_slab_atom_but_H_ang": 1.14, "atoms'_Hirshfeld_moments_muB": [0.0], "moment_of_the_cell_muB": 0.0, "work_function_eV": 4.64}}, "free_atom's_unpaired_electrons": {"r²SCAN+rVV10": 5.0, "PBEsol": 5.0, "rev-vdW-DF2": 5.0, "HSE06+D3(BJ)": 5.0}, "bulk_metal_cohesive_energy_eV": {"r²SCAN+rVV10": 7.96, "PBEsol": 8.79, "rev-vdW-DF2": 8.08}, "clean_slab_in_r²SCAN+rVV10": {"band_edges_from_the_vacuum_on_a_2x2_mesh_through_Gamma_eV": [-5.36, -4.98]}, "other_runs": "Those of the lone adatom, the clean slab and the other references are in this pair's record of two atoms, and each smaller cluster's in its own.", "notes_on_the_results": {"doubts": ["The lone adatom lies 2.0 Å below the slab's highest atom but H, and so in the surface or a hollow of it.", "An atom of the lowest cluster of 2 lies 4.0 Å below the slab's highest atom but H, and so in the surface or a hollow of it.", "An atom of the lowest cluster lies 3.5 Å below the slab's highest atom but H, and so in the surface or a hollow of it.", "The cluster that the energies use lies wholly beneath the slab's top layer, so they say nothing of how the metal binds to this surface or wets it.", "No energy in rev-vdW-DF2 is given that would use r²SCAN+rVV10's lowest cluster of 2. ", "On the learned potentials, bonds of the slab parted under 59% of the clusters of four that were let down on it. Such structures are many, so a lower one may well have been missed, for the lone adatom too.", "The program questioned the state or energy of the lone adatom in HSE06+D3(BJ) (dispersion_reference_change), the lowest cluster of 2 in HSE06+D3(BJ) (changed_filling) and the clean slab in HSE06+D3(BJ) (dispersion_reference_change)."]}, "run_times": ["relaxations with a learned potential, and not DFT, 2 runs (75 atoms): 13 to 17 s each on one shared H100.", "search for a cluster's structures on the learned potential PET-MAD-S v1.6.0 (75 atoms): 1,197 s on 8 vCPUs (AMD EPYC).", "search for a cluster's structures on the learned potential PET-OMat-S v1.0.0 (75 atoms): 961 s on 8 vCPUs (AMD EPYC).", "r²SCAN+rVV10 points of a first look at a cluster, in the DFT code, 5 runs (75 atoms): 13 to 20 s each on one H100.", "r²SCAN+rVV10 points of a first look at a cluster (first steps chosen on PET-OMat-S v1.0.0, corrected to them), in the DFT code, 4 runs (75 atoms): 22 to 29 s each on one H100.", "r²SCAN+rVV10 points of a first look at a cluster (first steps chosen on PET-MAD-S v1.6.0, corrected to them), in the DFT code, 6 runs (75 atoms): 22 to 29 s each on one H100.", "r²SCAN+rVV10 points that relax a cluster (first steps chosen on PET-OMat-S v1.0.0, corrected to them), in the DFT code, 2 runs (75 atoms): 17 to 19 s each on one H100.", "r²SCAN+rVV10 points that relax a cluster, with the search for lower states (first steps chosen on PET-OMat-S v1.0.0, corrected to them), in the DFT code (75 atoms): 37 s on one H100.", "search for a cluster's structures at the lone adatom's depth, on the learned potential PET-MAD-S v1.6.0, 2 runs (75 atoms): 103 to 132 s each on 16 vCPUs (Intel Xeon).", "search for a cluster's structures at the lone adatom's depth, on the learned potential PET-OMat-S v1.0.0, 2 runs (75 atoms): 84 to 88 s each on 16 vCPUs (Intel Xeon).", "r²SCAN+rVV10 points that relax a cluster (first steps chosen on PET-MAD-S v1.6.0, corrected to them), in the DFT code, 2 runs (75 atoms): 19 to 25 s each on one H100.", "r²SCAN+rVV10 points that relax a cluster, with the search for lower states (first steps chosen on PET-MAD-S v1.6.0, corrected to them), in the DFT code (75 atoms): 46 s on one H100.", "PBEsol points that relax a cluster, with the search for lower states (first steps chosen on PET-MAD-S v1.6.0, corrected to them), in the DFT code (75 atoms): 30 s on one H100.", "rev-vdW-DF2 points that relax a cluster, with the search for lower states (first steps chosen on PET-MAD-S v1.6.0, corrected to them), in the DFT code (75 atoms): 31 s on one H100.", "r²SCAN+rVV10 single points of a cluster lifted off its slab, with the search for lower states, in the DFT code (3 atoms): 12 s on one H100."]}